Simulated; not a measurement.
{"property": "how strain changes a point defect's energies", "host": "α-quartz", "formula": "SiO2", "defect": "Re on a site of Si", "symbol": "Re_Si", "method": "Plane-wave PAW DFT in our DFT code, in a supercell of 144 sites with one k-point away from Γ, Gaussian smearing of 0.01 eV and no symmetry, at 0 K and without vibrations, dispersion or spin–orbit coupling. Each charge starts from its own lowest site, structure and spin, which a search of many sites, rebonded shapes and random moves had found in r²SCAN and HSE06, without strain. HSE06 relaxed the atoms to 0.005 eV/Å without strain, and to 0.01 at each strain of the series. DD-r²SCAN and r²SCAN each moved the atoms again, without strain. Each method has its own lattice and elastic constants, and its cutoff's middle is 510 eV in HSE06, 570 eV in DD-r²SCAN and 570 eV in r²SCAN. DD-r²SCAN is a dielectric-dependent global hybrid on r²SCAN, whose 41.7% of exact exchange is the inverse of r²SCAN's optical permittivity. G₀W₀ gives only the slope of the host's gap, on r²SCAN's orbitals and lattice and among 4×4×2 k-points, and warned that its gap or screening isn't converged. Each relaxed cell was searched for lower electronic states, with an open shell's net spin held. A strained one starts from the unstrained structure and magnetic order, so another form may come lower under strain. Dipoles come from the stress less the perfect supercell's, averaged over the defect's own symmetry. Charged formation energies have Kumagai and Oba's correction, with r²SCAN's static permittivity and its slope in the strain. Their dipoles take the band edge's own slope, in place of the program's estimated offset.", "known_error": "Against measurements, and as a share of their mean size, HSE06 missed the volumes of 12 dopants in Si, Ge, GaAs and diamond by 20% on average, the pressure shifts of 16 levels in Si, Ge, GaAs and InP by 19%, and the traceless dipoles of 6 defects in Si and diamond by 26%, with every clear sign right. Most of those levels' shifts are largely the band's own. No other host was checked, and so no oxide or nitride.", "definitions": "Strain and stress are positive in tension. The conventional cell's a lies along x and its b in the plane of x and y, and tensors are listed as xx, yy, zz, yz, xz and xy. The elastic dipole is minus the formation energy's slope in the strain, with the atoms' chemical potentials fixed. The relaxation volume is that energy's slope in the pressure, where 1 Å³ is 6.24 meV/GPa. It's the crystal's change of volume at a fixed number of sites. An atom's listed neighbours are only its nearest, and may leave out bonds that are over about a tenth longer. A charged defect's values depend on where its electrons go, and have the Fermi level tied to the valence band's top unless they name the conduction band. Where a strain splits either edge, dipoles and slopes take its mean, while the series takes the highest valence state and the lowest conduction one. Under biaxial strain the crystal is a film on the named plane with a free face, and under uniaxial stress a bar along the named direction with free sides, both by linear elasticity. Slopes are for the printed orientation under each equivalent plane or direction. The series takes at each sign the one that lowers the energy most, as if the defect could turn. Each charge is oriented and turned by itself, so the difference of two charges' printed slopes needn't be a level's. The values hold only for the printed form and its copies under the host's symmetry. Any form on an unlike site or along an unlike bond wasn't strained, though it can lie close in energy and have slopes of the other sign.", "notes": ["In this host relaxation volumes, and the slopes that follow from them, can depend on the supercell's size. In r²SCAN a larger supercell changed 5 of 14 tested states' relaxation volumes in this host by 12 to 26%.", "A charged state's volume from the pressure series' energies is rough in this host. A level that involves a strongly relaxed state can depend on the cell. ", "By the search it can also take the charge -2 and -1, at which it wasn't strained.", "All the methods share a supercell and k-point that needn't have the host's symmetry. Where an unpaired electron has nearly equal orbitals to choose from, that can pick one or turn the dipole."], "host_crystal": {"space_group": "P3_221", "a_b_c_Å": {"HSE06": [4.982, 4.982, 5.467], "DD-r²SCAN": [4.904, 4.904, 5.392], "r²SCAN": [4.919, 4.919, 5.416]}, "volume_per_atom_Å3": {"HSE06": 13.06, "DD-r²SCAN": 12.48, "r²SCAN": 12.61}, "bulk_modulus_GPa": {"HSE06": 32, "DD-r²SCAN": 36, "r²SCAN": 38}, "elastic_constants_in_HSE06_GPa": {"C11": 87, "C12": -3, "C13": 7, "C14": 20, "C24": -20, "C33": 94, "C44": 55, "C56": 20, "C66": 45}, "band_gap_eV": {"HSE06": 7.7, "DD-r²SCAN": 10.63, "r²SCAN": 6.61}, "gap_under_pressure_meV_per_GPa": {"HSE06": 105.0, "DD-r²SCAN": 129.0, "r²SCAN": 93.1, "G₀W₀": 77.2}, "dipole_to_add_per_unit_charge_for_the_conduction_band_in_HSE06_eV": [3.5, 3.5, 3.0, 0.0, 0.0, 0.0]}, "states": [{"charge": 2, "net_spin_μB": 1, "structure_in_HSE06": {"point_group_within_0.04_Å": "2", "in_words": "One Re has 4 O at 1.76 Å, and lies on a site of Si, which in the perfect crystal has 4 neighbours at a mean 1.61 Å. The host's other largest moves are O by 0.34 Å and O by 0.33 Å. The largest moments, in μB, are 0.65 on Re.", "nearest_atoms_Å": ["Re 0.00 0.00 0.00", "O -0.31 1.43 -0.97", "O 1.40 0.46 0.96", "O 0.05 -1.31 -1.19", "O -1.14 -0.60 1.20"]}, "Bader_charges_and_volumes_in_HSE06": "Re +2.90 e and 12.9 Å³; the perfect host's O -1.68 e and 18.2 Å³; the perfect host's Si +3.35 e and 2.7 Å³", "elastic_dipole_eV": {"HSE06": [-1.5, -1.0, 3.4, -1.0, 1.7, 0.4], "DD-r²SCAN": [-1.8, -1.7, 3.3, -1.1, 1.8, 0.1], "r²SCAN": [-1.5, -1.4, 3.9, -1.1, 1.9, 0.1]}, "relaxation_volume_Å3": {"HSE06": 0.4, "DD-r²SCAN": -1.5, "r²SCAN": 0.0}, "relaxation_volume_with_the_Fermi_level_at_the_conduction_band_Å3": {"HSE06": 34.1, "DD-r²SCAN": 39.8, "r²SCAN": 29.8}, "slopes_of_the_formation_energy": {"meV_per_%_of_biaxial_strain": {"(0 0 1)": {"HSE06": 30, "DD-r²SCAN": 41, "r²SCAN": 39}}, "meV_per_%_of_strain_under_uniaxial_stress": {"[1 0 0], [0 1 0]": {"HSE06": 14, "DD-r²SCAN": 14, "r²SCAN": 13}, "[1 1 0]": {"HSE06": 16, "DD-r²SCAN": 25, "r²SCAN": 23}}}}, {"charge": 1, "net_spin_μB": 2, "structure_in_HSE06": {"point_group_within_0.04_Å": "1", "in_words": "One Re has 4 O at 1.81 to 1.83 Å, and lies on a site of Si, which in the perfect crystal has 4 neighbours at a mean 1.61 Å. The largest moments, in μB, are 1.36 on Re, 0.15 on O, 0.15 on O and 0.12 on O.", "nearest_atoms_Å": ["Re 0.00 0.00 0.00", "O 0.09 -1.28 -1.28", "O -1.13 -0.54 1.31", "O -0.41 1.60 -0.77", "O 1.60 0.46 0.74"]}, "Bader_charges_and_volumes_in_HSE06": "Re +2.63 e and 13.7 Å³", "elastic_dipole_eV": {"HSE06": [1.5, 0.0, 2.4, 0.5, -0.7, -1.5], "DD-r²SCAN": [1.7, -0.4, 2.6, 0.3, -0.4, -1.8], "r²SCAN": [1.6, -0.1, 3.2, 0.4, -0.7, -1.4]}, "relaxation_volume_Å3": {"HSE06": 6.2, "DD-r²SCAN": 5.3, "r²SCAN": 6.0}, "relaxation_volume_with_the_Fermi_level_at_the_conduction_band_Å3": {"HSE06": 23.0, "DD-r²SCAN": 26.0, "r²SCAN": 20.9}, "slopes_of_the_formation_energy": {"meV_per_%_of_biaxial_strain": {"(0 0 1)": {"HSE06": -12, "DD-r²SCAN": -9, "r²SCAN": -7}}, "meV_per_%_of_strain_under_uniaxial_stress": {"[1 0 0]": {"HSE06": -12, "DD-r²SCAN": -14, "r²SCAN": -11}, "[1 1 0]": {"HSE06": 9, "DD-r²SCAN": 17, "r²SCAN": 13}, "[0 1 0]": {"HSE06": -14, "DD-r²SCAN": -14, "r²SCAN": -11}}}}, {"charge": 0, "net_spin_μB": 1, "structure_in_HSE06": {"point_group_within_0.04_Å": "1", "in_words": "One Re has 4 O at 1.85 to 1.89 Å, and lies on a site of Si, which in the perfect crystal has 4 neighbours at a mean 1.61 Å. The host's other largest moves are O by 0.55 Å, O by 0.53 Å, O by 0.37 Å and O by 0.35 Å. The largest moments, in μB, are 0.74 on Re.", "nearest_atoms_Å": ["Re 0.00 0.00 0.00", "O -0.09 -1.29 -1.33", "O -0.04 1.58 -1.04", "O -1.05 -0.68 1.37", "O 1.41 0.75 1.00"]}, "Bader_charges_and_volumes_in_HSE06": "Re +2.17 e and 17.0 Å³", "elastic_dipole_eV": {"HSE06": [-0.3, 2.4, 6.7, -0.1, 0.7, 2.1], "DD-r²SCAN": [0.6, 2.1, 7.0, -0.1, 0.7, 1.1], "r²SCAN": [0.7, 2.6, 7.2, -0.1, 0.6, 1.5]}, "relaxation_volume_Å3": {"HSE06": 13.3, "DD-r²SCAN": 13.0, "r²SCAN": 13.4}, "slopes_of_the_formation_energy": {"meV_per_%_of_biaxial_strain": {"(0 0 1)": {"HSE06": -11, "DD-r²SCAN": -15, "r²SCAN": -17}}, "meV_per_%_of_strain_under_uniaxial_stress": {"[1 0 0]": {"HSE06": 9, "DD-r²SCAN": 2, "r²SCAN": 4}, "[1 1 0]": {"HSE06": -29, "DD-r²SCAN": -19, "r²SCAN": -25}, "[0 1 0]": {"HSE06": 5, "DD-r²SCAN": -2, "r²SCAN": 1}}}}], "levels": [{"transition": "(+2/+1)", "above_the_valence_band_eV": {"HSE06": 1.55, "DD-r²SCAN": 2.72, "r²SCAN": 0.93}, "growth_of_its_distance_from_the_valence_band_meV_per_GPa": {"HSE06": 36, "DD-r²SCAN": 42, "r²SCAN": 38}, "growth_of_its_distance_from_the_conduction_band_meV_per_GPa": {"HSE06": 69, "DD-r²SCAN": 87, "r²SCAN": 56}}, {"transition": "(+1/0)", "above_the_valence_band_eV": {"HSE06": 3.81, "DD-r²SCAN": 5.48, "r²SCAN": 3.08}, "growth_of_its_distance_from_the_valence_band_meV_per_GPa": {"HSE06": 44, "DD-r²SCAN": 48, "r²SCAN": 46}, "growth_of_its_distance_from_the_conduction_band_meV_per_GPa": {"HSE06": 61, "DD-r²SCAN": 81, "r²SCAN": 47}}], "agreement_of_the_methods": "Each of the defect's volumes and slopes has 3 methods. Of the 19 that aren't close to zero, they differ on the sign of 1 (the volume of the charge +2), and their range is a median 26% of the largest size. They agree on the order of the charges' volumes. With r²SCAN in VASP at 600 eV, on the same lattice, elastic constants and k-points, the relaxation volume of the charge 0 is 13.5 Å³ against 13.4, which differs by 1% of the host's volume per atom. Its dipole's components change by up to 0.3 eV and its principal values by 0.3, of at most 7.2. That repeat's volume is rough in this host. ", "series_in_HSE06": {"hydrostatic_pressure": {"volume_change_%": [-1.5, 0.0, 1.5], "pressure_GPa": [0.52, 0.0, -0.45], "band_gap_eV": [7.754, 7.702, 7.649], "charge_+2": {"change_in_formation_energy_meV": [4, 0, 4], "the_same_at_the_conduction_band_meV": [107, 0, -102], "mean_distance_from_Re_to_its_4_nearest_O_Å": [1.762, 1.763, 1.763]}, "charge_+1": {"change_in_formation_energy_meV": [19, 0, -14], "the_same_at_the_conduction_band_meV": [71, 0, -67], "mean_distance_from_Re_to_its_4_nearest_O_Å": [1.82, 1.82, 1.82]}, "charge_0": {"change_in_formation_energy_meV": [41, 0, -37], "mean_distance_from_Re_to_its_4_nearest_O_Å": [1.869, 1.87, 1.87]}, "(+2/+1)_above_the_valence_band_eV": [1.561, 1.545, 1.527], "(+1/0)_above_the_valence_band_eV": [3.829, 3.807, 3.784]}, "biaxial_strain_on_(0 0 1)": {"strain_%": [-2.0, -1.0, 0.0, 1.0, 2.0], "stress_GPa": [-1.82, -0.88, 0.0, 0.78, 1.53], "volume_change_per_unit_strain": 1.85, "band_gap_eV": [7.834, 7.768, 7.702, 7.633, 7.55], "rise_of_the_valence_top_beyond_its_mean_slope_meV": [-1, -1, 0, 4, 21], "charge_+2": {"change_in_formation_energy_meV": [-59, -29, 0, 34, 97], "the_same_at_the_conduction_band_meV": [204, 102, 0, -104, -208], "mean_distance_from_Re_to_its_4_nearest_O_Å": [1.762, 1.762, 1.763, 1.763, 1.763]}, "charge_+1": {"change_in_formation_energy_meV": [17, 10, 0, -10, -11], "the_same_at_the_conduction_band_meV": [149, 76, 0, -79, -163], "mean_distance_from_Re_to_its_4_nearest_O_Å": [1.819, 1.82, 1.82, 1.82, 1.82]}, "charge_0": {"change_in_formation_energy_meV": [29, 12, 0, -7, -8], "mean_distance_from_Re_to_its_4_nearest_O_Å": [1.868, 1.869, 1.87, 1.871, 1.872]}, "(+2/+1)_above_the_valence_band_eV": [1.621, 1.584, 1.545, 1.501, 1.437], "(+1/0)_above_the_valence_band_eV": [3.819, 3.809, 3.807, 3.809, 3.81]}, "uniaxial_stress_along_[1 0 0]_unless_another_is_named": {"strain_%": [-1.0, 0.0, 1.0], "stress_GPa": [-0.8, 0.0, 0.8], "volume_change_per_unit_strain": 0.89, "band_gap_eV": [7.733, 7.702, 7.657], "rise_of_the_valence_top_beyond_its_mean_slope_meV": [0, 0, 13], "charge_+2": {"direction": ["[1 1 0]", null, "[1 0 0]"], "change_in_formation_energy_meV": [-17, 0, 39], "the_same_at_the_conduction_band_meV": [45, 0, -51], "mean_distance_from_Re_to_its_4_nearest_O_Å": [1.763, 1.763, 1.763]}, "charge_+1": {"direction": ["[1 1 0]", null, "[0 1 0]"], "change_in_formation_energy_meV": [-10, 0, -4], "the_same_at_the_conduction_band_meV": [21, 0, -50], "mean_distance_from_Re_to_its_4_nearest_O_Å": [1.82, 1.82, 1.82]}, "charge_0": {"direction": ["[1 0 0]", null, "[1 1 0]"], "change_in_formation_energy_meV": [-11, 0, -32], "mean_distance_from_Re_to_its_4_nearest_O_Å": [1.868, 1.87, 1.869]}, "(+2/+1)_above_the_valence_band_eV": [1.552, 1.545, 1.502], "(+1/0)_above_the_valence_band_eV": [3.806, 3.807, 3.779]}}, "run_times": ["HSE06 relaxation and search for lower states of the perfect supercell, in our DFT code (144 atoms): 24 s on one H200.", "HSE06 relaxation and search for lower states, in our DFT code, 3 runs (144 atoms): 26 to 46 s each on one H100.", "HSE06 relaxations and searches for lower states under strain of the perfect supercell, in our DFT code, 2 runs (144 atoms): 36 to 37 s each on one H100.", "HSE06 relaxations and searches for lower states under strain of the perfect supercell, in our DFT code, 3 runs (144 atoms): 38 to 68 s each on one H200.", "HSE06 relaxations and searches for lower states under strain, in our DFT code, 3 runs (144 atoms): 143 to 185 s each on one H100.", "DD-r²SCAN relaxation and search for lower states of the perfect supercell, in our DFT code (144 atoms): 47 s on one H200.", "DD-r²SCAN relaxation and search for lower states, in our DFT code, 3 runs (144 atoms): 41 to 68 s each on one H100.", "r²SCAN relaxation and search for lower states of the perfect supercell, in our DFT code (144 atoms): 97 s on 8 vCPUs (AMD EPYC).", "r²SCAN relaxation and search for lower states, in our DFT code, 3 runs (144 atoms): 185 to 593 s each on 8 vCPUs (AMD EPYC, Intel Xeon)."]}